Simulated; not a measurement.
{"formula": "Si(SeO3)2", "space_group": "P2_1/c", "property": "phonon spectrum", "method": {"name": "harmonic phonons by finite displacements in r²SCAN", "program": "The DFT code for the forces and phonopy 4.13 for the interpolation, with our own scripts for the force constants and sums", "known_error": "In our tests of r²SCAN on insulators without moments, the highest optical frequency at Γ, without any longitudinal shift, was typically 1.3% from the measured one (91 crystals) and the entropy at 298 K 1.2% (62), with nine in ten within about 6 and 4%, but one soft polar mode was 30% too low."}, "notes": ["The force constants are from frozen waves at 8 distinct wavevectors, on a superlattice that is at least 9 Å across.", "The LO–TO splitting is from Born charges and ε∞ found by perturbation theory with r²SCAN.", "On a superlattice under 10 Å across the displacements may be off by 5% or more, since it has few of the long waves on which they rest.", "The sums over the modes are given whether or not the crystal survives to each temperature, and leave out anharmonicity and thermal expansion.", "An instability between the calculated wavevectors could be missed, as could a weak one to a uniform strain.", "The Debye temperature is that of a Debye spectrum with the same mean frequency, and can lie far from the usual one, which rests on the sound waves.", "The dispersion's lines are in the reciprocal axes of the conventional cell, and run from Γ up to the wave that doubles the primitive cell. A point with * is interpolated, which is least sure for the lowest branches, and can make a real mode imaginary. At ζ = 0 the longitudinal modes have their shift for that direction. On a superlattice under 10 Å across, a low mode with * can be off by half or more, as one was in our test of HfVGe.", "Wavevectors q are in the reciprocal axes of the conventional cell.", "The remaining notes are on the crystal's structure and ground state.", "The gap in r²SCAN is typically 20 to 30% too narrow, by our tests."], "values": {"has_imaginary_modes": false, "highest_frequency_cm-1": 892, "optical_frequencies_at_gamma_cm-1": [85, 116, 140, 142, 165, 168, 177, 183, 201, 213, 234, 237, 246, 273, 282, 296, 298, 304, 351, 352, 391, 403, 422, 431, 435, 457, 469, 475, 484, 488, 504, 571, 577, 583, 605, 610, 619, 668, 684, 689, 693, 717, 718, 724, 767, 768, 834, 875, 879, 887, 888], "frequencies_at_zone_boundary_cm-1": {"q = (0, 1/2, 1/2)": [53, 53, 84, 84, 114, 114, 139, 139, 153, 153, 185, 185, 236, 236, 256, 256, 273, 273, 296, 296, 328, 328, 386, 386, 415, 415, 415, 415, 463, 463, 485, 485, 507, 507, 580, 580, 581, 581, 598, 598, 691, 691, 706, 706, 732, 732, 760, 760, 814, 814, 882, 882, 892, 892], "q = (1/2, 1/2, 0)": [64, 64, 119, 119, 138, 138, 166, 166, 178, 178, 200, 200, 237, 237, 273, 273, 289, 289, 298, 298, 329, 329, 369, 369, 373, 373, 417, 417, 468, 468, 508, 508, 522, 522, 543, 543, 604, 604, 631, 631, 650, 650, 716, 716, 738, 738, 786, 786, 845, 845, 858, 858, 880, 880], "q = (0, 1/2, 0)": [65, 65, 76, 76, 124, 124, 133, 133, 157, 157, 197, 197, 226, 226, 256, 256, 280, 280, 282, 282, 334, 334, 383, 383, 417, 417, 425, 425, 456, 456, 490, 490, 521, 521, 538, 538, 585, 585, 652, 652, 690, 690, 694, 694, 724, 724, 746, 746, 845, 845, 872, 872, 888, 888], "q = (1/2, 0, 0)": [73, 98, 109, 121, 132, 136, 146, 166, 174, 174, 201, 220, 222, 252, 252, 268, 282, 290, 308, 316, 336, 343, 359, 359, 370, 373, 391, 426, 464, 484, 488, 522, 524, 528, 580, 580, 586, 588, 608, 624, 655, 659, 706, 708, 738, 747, 784, 787, 836, 840, 868, 874, 875, 885], "q = (0, 0, 1/2)": [78, 78, 85, 85, 105, 105, 138, 138, 167, 167, 196, 196, 213, 213, 262, 262, 268, 268, 280, 280, 341, 341, 381, 381, 412, 412, 437, 437, 466, 466, 488, 488, 525, 525, 531, 531, 591, 591, 649, 649, 686, 686, 699, 699, 722, 722, 746, 746, 838, 838, 879, 879, 889, 889], "q = (1/2, 0, 1/2)": [94, 94, 113, 113, 134, 134, 147, 147, 165, 165, 211, 211, 242, 242, 260, 260, 304, 304, 313, 313, 321, 321, 365, 365, 375, 375, 416, 416, 464, 464, 522, 522, 529, 529, 531, 531, 603, 603, 636, 636, 646, 646, 720, 720, 735, 735, 784, 784, 848, 848, 870, 870, 876, 876], "q = (1/2, 1/2, 1/2)": [107, 107, 108, 108, 123, 123, 157, 157, 167, 167, 209, 209, 250, 250, 264, 264, 288, 288, 306, 306, 330, 330, 360, 360, 375, 375, 405, 405, 475, 475, 502, 502, 522, 522, 586, 586, 594, 594, 618, 618, 650, 650, 708, 708, 741, 741, 787, 787, 832, 832, 875, 875, 879, 879]}, "dispersion_cm-1": {"(ζ, 0, 0)": {"ζ = 0": [0, 0, 0, 85, 116, 140, 142, 165, 168, 179, 183, 201, 216, 234, 237, 246, 275, 283, 296, 298, 304, 351, 352, 391, 422, 426, 435, 440, 469, 475, 484, 488, 496, 504, 571, 583, 594, 610, 619, 623, 668, 685, 689, 693, 717, 723, 750, 767, 834, 874, 875, 881, 887, 888], "ζ = 1/4*": [65, 73, 102, 116, 122, 127, 139, 161, 166, 182, 190, 200, 220, 235, 254, 266, 269, 283, 291, 305, 327, 351, 360, 360, 404, 415, 421, 432, 455, 481, 492, 501, 514, 526, 545, 558, 601, 612, 623, 626, 655, 667, 706, 710, 733, 742, 759, 763, 845, 859, 865, 875, 882, 886], "ζ = 1/2": [73, 98, 109, 121, 132, 136, 146, 166, 174, 174, 201, 220, 222, 252, 252, 268, 282, 290, 308, 316, 336, 343, 359, 359, 370, 373, 391, 426, 464, 484, 488, 522, 524, 528, 580, 580, 586, 588, 608, 624, 655, 659, 706, 708, 738, 747, 784, 787, 836, 840, 868, 874, 875, 885]}, "(0, ζ, 0)": {"ζ = 0": [0, 0, 0, 85, 117, 140, 142, 168, 170, 177, 183, 201, 213, 234, 237, 246, 273, 282, 296, 302, 310, 351, 365, 391, 403, 422, 431, 435, 457, 470, 475, 484, 488, 504, 571, 577, 596, 605, 610, 653, 684, 689, 693, 702, 717, 718, 734, 768, 834, 847, 875, 879, 887, 888], "ζ = 1/4*": [33, 45, 50, 95, 102, 134, 145, 156, 158, 171, 190, 201, 213, 233, 249, 253, 265, 278, 295, 301, 313, 348, 366, 405, 407, 410, 422, 437, 454, 465, 484, 491, 493, 513, 561, 564, 579, 592, 641, 652, 685, 690, 693, 699, 719, 725, 733, 761, 839, 846, 870, 882, 885, 888], "ζ = 1/2": [65, 65, 76, 76, 124, 124, 133, 133, 157, 157, 197, 197, 226, 226, 256, 256, 280, 280, 282, 282, 334, 334, 383, 383, 417, 417, 425, 425, 456, 456, 490, 490, 521, 521, 538, 538, 585, 585, 652, 652, 690, 690, 694, 694, 724, 724, 746, 746, 845, 845, 872, 872, 888, 888]}, "(0, 0, ζ)": {"ζ = 0": [0, 0, 0, 85, 116, 140, 142, 165, 168, 181, 183, 201, 215, 234, 237, 246, 274, 285, 296, 298, 304, 351, 352, 391, 422, 424, 435, 437, 469, 471, 475, 484, 488, 504, 571, 581, 583, 610, 619, 644, 668, 689, 693, 716, 717, 722, 723, 767, 834, 846, 875, 886, 887, 888], "ζ = 1/4*": [42, 48, 52, 92, 106, 133, 140, 153, 168, 176, 188, 200, 202, 228, 252, 253, 271, 279, 282, 291, 322, 350, 362, 390, 416, 423, 431, 438, 467, 468, 484, 487, 497, 510, 555, 565, 587, 593, 642, 646, 674, 688, 694, 709, 722, 723, 729, 761, 835, 843, 875, 884, 888, 888], "ζ = 1/2": [78, 78, 85, 85, 105, 105, 138, 138, 167, 167, 196, 196, 213, 213, 262, 262, 268, 268, 280, 280, 341, 341, 381, 381, 412, 412, 437, 437, 466, 466, 488, 488, 525, 525, 531, 531, 591, 591, 649, 649, 686, 686, 699, 699, 722, 722, 746, 746, 838, 838, 879, 879, 889, 889]}}, "density_of_states": {"bin_width_cm-1": 50, "percent_of_modes": [1, 5, 8, 8, 6, 9, 5, 5, 6, 6, 6, 5, 5, 4, 8, 3, 3, 8]}, "mean_frequency_cm-1": 450, "mean_frequency_by_element_cm-1": {"Si": 491, "Se": 265, "O": 504}, "debye_temperature_of_the_mean_frequency_K": 862, "widest_gap_cm-1": 27, "branch_groups": [{"branches": 48, "range_cm-1": [0, 787], "kinetic_energy_percent": {"O": 64, "Se": 24, "Si": 12}}, {"branches": 6, "range_cm-1": [814, 892], "kinetic_energy_percent": {"O": 90}}], "zero_point_energy_meV_per_atom": 83.6, "vibrational_free_energy_meV_per_atom": {"50 K": 83, "100 K": 82, "200 K": 75, "298 K": 62, "600 K": -10, "1000 K": -159}, "vibrational_entropy_J_per_K_mol_atoms": {"50 K": 1.0, "100 K": 3.6, "200 K": 9.8, "298 K": 15.7, "600 K": 29.6, "1000 K": 41.4}, "isochoric_heat_capacity_J_per_K_mol_atoms": {"50 K": 2.1, "100 K": 5.9, "200 K": 12.5, "298 K": 16.8, "600 K": 22.2, "1000 K": 23.9}, "isochoric_specific_heat_at_298_K_J_per_g_K": 0.537, "mean_on_site_force_constant_N_per_m": {"Si": 454, "Se": 533, "O": 293}, "rms_displacement_along_one_axis_at_298_K_Å": {"Si": 0.071, "Se": 0.075, "O": 0.089}, "rms_displacement_along_one_axis_at_0_K_Å": {"Si": 0.041, "Se": 0.036, "O": 0.055}, "rms_displacement_by_axis_at_298_K_Å": {"Si": {"a": 0.062, "b": 0.077, "c": 0.071}, "Se": {"a": 0.068, "b": 0.079, "c": 0.074}, "O": {"a": 0.083, "b": 0.091, "c": 0.091}}}, "structure": {"cell": {"a": 4.935, "b": 6.751, "c": 8.587, "beta": 124.29}, "sites": [["Si", "2a", 0, 0, 0], ["Se", "4e", 0.3013, 0.165, 0.788], ["O", "4e", 0.1897, 0.0913, 0.2333], ["O", "4e", 0.2688, 0.154, 0.9777], ["O", "4e", 0.2855, 0.7026, 0.5889]], "relaxed_in": "r²SCAN", "starting_structure": "a guess, made by putting other elements into another crystal's structure, and relaxing or resizing it with learned potentials"}, "ground_state": {"method": "r²SCAN", "program": "dft", "energy_above_hull_meV_per_atom": 13, "magnetic_order": "none"}, "notes_on_the_results": {"notes": ["The optical frequencies at Γ are without the shift of the longitudinal modes, which takes none above the highest.", "The zone's boundary is listed only where a wave doubles the cell. The softest mode there has 50% of its kinetic energy on Se, 37% on O and 13% on Si."]}, "run_times": {"this_property": ["r²SCAN single point, 31 runs (18 atoms, 48 k-points): 13 to 21 s each on 4 vCPUs (AMD EPYC), summing to 8.5 min.", "r²SCAN single point, 101 runs (36 atoms, 24 k-points): 11 to 17 s each on 16 vCPUs, summing to 23 min.", "r²SCAN DFPT permittivity and Born charges with their ground state (18 atoms, 40 k-points, further k-points of its own for the field's response): 12 s on 16 vCPUs (AMD EPYC).", "phonopy, phonon spectrum and thermal properties from given force constants (18 atoms): 4 s on 4 vCPUs (AMD EPYC).", "phonopy, phonon density of states from given force constants (18 atoms): 2 s on 4 vCPUs (AMD EPYC).", "phonopy, phonon dispersion from given force constants (18 atoms): 1 s on 4 vCPUs (AMD EPYC).", "Together these used 6.6 vCPU-hours."]}}